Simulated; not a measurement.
{"material": "Fm-3m Ba₂MgWO₆(100) on P4/nmm CaHBr(001)", "family": "junctions of semiconductors and insulators", "design": {"substrate": "CaHBr", "film": "Ba2MgWO6", "fit": 1}, "method": "One abrupt interface between two stoichiometric slabs in vacuum, at 0 K, with the film strained to the substrate. Indices are on the axes of each space group's standard setting. Each crystal was relaxed beforehand in r²SCAN+rVV10 in VASP. The learned potential PET-MAD ranked its faces and endings, and with D3 chose the arrangement, and but for magnetic metals and some other magnets set the film's thinning and inner displacements and each slab's far face, which DFT holds as they are. r²SCAN+rVV10 in our DFT code (PAW, 480 eV, dipole correction) relaxed up to 6 Å on each side of the interface, and the same atoms of each slab alone, for up to three pairs of endings. The values are those of the pair with the highest work of separation less the cost of its two cuts, which is the potential's less what the bare slabs gain in DFT. Band edges are those of the unstrained bulk crystals in HSE06, plus any spin–orbit shift from r²SCAN in VASP, lined up by the atoms' potentials in each slab's middle, and followed to the interface along any field there.", "check_against_measurements": {"summary": "The valence offsets were compared with published measurements on 103 pairs, whatever face was measured, and the conduction offsets on 40, many of them derived from measured gaps. They were 0.91 and 0.93 eV off (root mean square). Half of the valence offsets were within 0.38 eV, but 19 missed by over 1 eV, and the worst by 3.9 eV. Sorted afterwards, those with a face that is said to be made neutral by a partly filled plane, or with a warning of a field, did no better than predicting no change, and those with a gap of over 6 eV were about 1.2 eV off. The work and the dipole are unchecked. About a fifth of the library was added after this comparison: most of its magnets, ordered alloys and semimetals, every crystal of over 24 atoms, and those with Pr, Nd or a noble gas.", "properties": {"valence offset": {"bar": "missed, with a mean error in a change of 0.92 eV, against a bar of 0.35 and 1.76 for predicting no change", "least_change_taken_as_resolved": "0.95 eV"}, "conduction offset": {"bar": "missed, with a mean error in a change of 0.70 eV, against a bar of 0.35 and 1.42 for predicting no change", "least_change_taken_as_resolved": "0.95 eV"}}}, "known_limit": "Our DFT code often warns that a k-mesh, which is shifted off Γ, lacks the crystal's symmetry. For 107 bulk crystals with that warning, the HSE06 gaps were within 0.1 eV of VASP's. Its effect on the slabs is untested.", "warnings": ["Nothing tests how far the two crystals would react in time, or whether this interface could be grown. Other faces, endings or oxygen contents can give very different values."], "substrate": {"formula": "CaHBr", "space_group": "P4/nmm", "lattice_lengths_A": [3.84, 3.84, 7.88], "face": "(001)", "cells_in_the_ending": 1, "outer_planes_before_relaxing": "Br, Ca at 1.3 Å, H₂ at 2.6 Å", "on_the_relaxed_bare_face": "each element's outermost atom lies at a depth of 0.0 Å for Br, 1.4 Å for Ca and 2.6 Å for H", "hse06_gap_eV": 5.15, "r2scan_rvv10_gap_without_spin_orbit_coupling_eV": 4.43, "spin_orbit_coupling_included": true, "bare_ionisation_energy_eV": 7.41, "bare_electron_affinity_eV": 2.26}, "film": {"formula": "Ba2MgWO6", "space_group": "Fm-3m", "lattice_lengths_A": [8.076, 8.076, 8.076], "face": "(100)", "cells_in_the_ending": 1, "outer_planes_before_relaxing": "MgWO₄, Ba₂O₂ at 2.0 Å", "on_the_relaxed_bare_face": "each element's outermost atom lies at a depth of 0.0 Å for O, 0.0 Å for Mg, 0.3 Å for W and 2.2 Å for Ba", "note": "The lattice lengths are the unstrained crystal's, and the bare levels the strained film's.", "hse06_gap_eV": 4.29, "r2scan_rvv10_gap_without_spin_orbit_coupling_eV": 3.31, "spin_orbit_coupling_included": true, "bare_ionisation_energy_eV": 7.2, "bare_electron_affinity_eV": 2.91}, "fit": "1 cell of Ba₂MgWO₆(100) on 2 of CaHBr(001), with [01-1] along [110], in 29.5 Å² and 86 atoms; the film is strained by −4.9% and −4.9% in the plane and +5.0% along its normal", "values": {"valence_offset_eV": 0.96, "conduction_offset_eV": 0.1, "work_of_separation_J_per_m2": 0.42, "shortest_distance_across_A": 2.87, "interface_dipole_eV": 0.75, "alignment": "between types I and II, as the two conduction edges are nearly level"}, "standard_errors": {}, "definitions": {"valence_offset_eV": "The film's valence edge less the substrate's.", "conduction_offset_eV": "The film's conduction edge less the substrate's.", "work_of_separation_J_per_m2": "The energy to part the interface into two relaxed slabs, with the film still strained.", "shortest_distance_across_A": "The shortest distance between an atom of the substrate and one of the film.", "interface_dipole_eV": "How far joining raises the film's levels against the substrate's, from where a common vacuum level puts them."}, "search": ["the learned potential PET-MAD, with D3's dispersion, relaxed 30 placings of 3 pairs of endings, and has a work of separation of 0.41 J/m² for this one", "CaHBr ends, before relaxing and in one cell of its face, in Br, Ca at 1.3 Å, H₂ at 2.6 Å", "Ba₂MgWO₆ ends, before relaxing and in one cell of its face, in MgWO₄, Ba₂O₂ at 2.0 Å"], "other_endings": ["in the same DFT with Ba₂MgWO₆ ending in Ba₂O₂, MgWO₄ at 2.1 Å, which ranks 0.12 J/m² behind: valence offset +2.44 eV, conduction offset +1.57 eV, dipole −0.26 eV and work of separation 0.30 J/m², with a bare ionisation energy of 4.71 eV for Ba₂MgWO₆ and Ba–Br nearest across (its joined cell's furthest atom, of Mg, moved 0.23 Å; less sure, for a field in a slab)", "in the same DFT with Ba₂MgWO₆ ending in BaO, MgWO₄ at 2.0 Å (the cut goes through a plane of Ba₂O₂, and leaves it partly filled, with BaO), which ranks 0.26 J/m² behind: valence offset +2.74 eV, conduction offset +1.88 eV, dipole −0.22 eV and work of separation 0.19 J/m², with a bare ionisation energy of 4.45 eV for Ba₂MgWO₆ and Ba–Br nearest across (its joined cell's furthest atom, of Mg, moved 0.26 Å)"], "bonding": "shortest distance across 2.87 Å (Mg–Br, the film's atom first); contacts within 1.17 times their covalent radii and 0.7 Å of both atoms' shortest: Mg–Br 3.4 per nm² at 2.87 Å, W–Br 3.4 per nm² at 3.03 Å", "structure": {"cell_A": [[3.84, 3.84, 0.0], [-3.84, 3.84, 0.0], [0.0, 0.0, 57.6]], "symbols": "Br Ca H H Ca Br Br Ca H H Ca Br Br Ca H H Ca Br Br Ca H H Ca Br Br Ca H H Ca Br Br Ca H H Ca Br O Ba Ba O Mg W O O O O O Ba Ba O Mg W O O O O O Ba Ba O Mg W O O O O O Ba Ba O Mg W O O O O O Ba Ba O Mg W O O O O", "substrate_atoms": 36, "positions_from_the_learned_potential_A": [[-1.92, 3.84, 7.27], [-0.0, 1.92, 8.63], [-0.0, 0.0, 9.91], [1.91, 1.92, 9.91], [-1.93, 3.84, 11.21], [0.0, 1.92, 12.51], [-1.92, 3.84, 15.18], [0.0, 1.92, 16.49], [0.0, 0.0, 17.78], [1.92, 1.92, 17.78], [-1.92, 3.84, 19.07], [0.0, 1.92, 20.39], [-1.92, 3.84, 23.06], [-0.0, 1.92, 24.36], [0.0, 7.68, 25.66], [-1.92, 5.76, 25.66], [-1.92, 3.84, 26.96], [0.0, 1.92, 28.19], [1.92, 3.84, 7.27], [-0.0, 5.76, 8.63], [-0.0, 3.84, 9.91], [1.91, 5.76, 9.91], [1.91, 3.84, 11.21], [-0.0, 5.76, 12.51], [1.92, 3.84, 15.18], [-0.0, 5.76, 16.49], [0.0, 3.84, 17.78], [-1.92, 1.92, 17.78], [1.92, 3.84, 19.07], [-0.0, 5.76, 20.39], [1.92, 3.84, 23.06], [-0.0, 5.76, 24.35], [0.0, 3.85, 25.66], [1.92, 5.76, 25.66], [1.92, 3.84, 26.96], [0.0, 5.76, 28.22], [-0.01, 1.95, 50.33], [1.92, 3.88, 50.14], [-1.92, 3.88, 50.14], [-0.0, 5.8, 50.01], [-0.0, 1.96, 48.24], [-0.0, 5.8, 48.04], [0.07, 3.91, 48.06], [3.77, 3.84, 48.06], [-1.96, 2.02, 48.06], [-1.89, 5.73, 48.06], [-0.0, 5.8, 46.1], [-1.92, 3.88, 45.9], [1.92, 3.88, 45.91], [-0.0, 1.96, 45.7], [-0.0, 5.8, 43.77], [-0.0, 1.96, 43.78], [-3.76, 3.91, 43.78], [-0.09, 3.84, 43.78], [1.88, 2.04, 43.78], [1.95, 5.71, 43.78], [-0.0, 1.96, 41.82], [1.92, 3.88, 41.66], [-1.92, 3.88, 41.66], [-0.0, 5.8, 41.49], [-0.0, 1.96, 39.54], [-0.0, 5.8, 39.54], [0.08, 3.91, 39.54], [3.75, 3.84, 39.54], [-1.96, 2.04, 39.54], [-1.89, 5.71, 39.54], [-0.0, 5.8, 37.58], [-1.92, 3.88, 37.42], [1.92, 3.88, 37.42], [-0.0, 1.96, 37.26], [-0.0, 5.8, 35.35], [-0.0, 1.95, 35.29], [0.01, 0.07, 35.31], [-0.02, 3.84, 35.31], [1.88, 1.97, 35.31], [-1.89, 1.94, 35.31], [-0.0, 1.95, 33.35], [1.92, 3.88, 33.14], [-1.92, 3.87, 33.14], [-0.0, 5.8, 33.09], [-0.0, 1.95, 31.06], [-0.0, 5.79, 31.23], [0.0, 3.94, 31.07], [-0.0, 7.65, 31.06], [1.85, 5.79, 31.08], [-1.86, 5.79, 31.07]], "relaxed_positions_A": [[-1.92, 3.84, 7.27], [-0.0, 1.92, 8.63], [-0.0, 0.0, 9.91], [1.91, 1.92, 9.91], [-1.93, 3.84, 11.21], [0.0, 1.92, 12.51], [-1.92, 3.84, 15.18], [0.0, 1.92, 16.49], [0.0, 0.0, 17.78], [1.92, 1.92, 17.78], [-1.92, 3.84, 19.07], [0.0, 1.92, 20.39], [-1.92, 3.84, 23.06], [-0.0, 1.92, 24.36], [-0.0, 7.68, 25.64], [-1.92, 5.76, 25.64], [-1.92, 3.84, 26.93], [-0.0, 1.93, 28.19], [1.92, 3.84, 7.27], [-0.0, 5.76, 8.63], [-0.0, 3.84, 9.91], [1.91, 5.76, 9.91], [1.91, 3.84, 11.21], [0.0, 5.76, 12.51], [1.92, 3.84, 15.18], [0.0, 5.76, 16.49], [0.0, 3.84, 17.78], [-1.92, 1.92, 17.78], [1.92, 3.84, 19.07], [0.0, 5.76, 20.39], [1.92, 3.84, 23.06], [-0.0, 5.76, 24.35], [-0.0, 3.85, 25.64], [1.92, 5.76, 25.64], [1.92, 3.84, 26.93], [-0.0, 5.77, 28.22], [-0.0, 1.94, 50.36], [1.92, 3.87, 50.16], [-1.92, 3.87, 50.16], [-0.0, 5.79, 50.04], [-0.0, 1.95, 48.27], [-0.0, 5.79, 48.06], [0.07, 3.9, 48.09], [3.77, 3.83, 48.09], [-1.96, 2.01, 48.09], [-1.88, 5.72, 48.09], [-0.0, 5.79, 46.12], [-1.92, 3.87, 45.93], [1.92, 3.87, 45.93], [-0.0, 1.95, 45.73], [-0.0, 5.79, 43.8], [-0.0, 1.95, 43.8], [-3.76, 3.9, 43.8], [-0.09, 3.83, 43.8], [1.88, 2.03, 43.8], [1.95, 5.7, 43.8], [-0.0, 1.95, 41.85], [1.92, 3.87, 41.68], [-1.92, 3.87, 41.68], [-0.0, 5.79, 41.52], [-0.0, 1.95, 39.56], [-0.0, 5.79, 39.56], [0.08, 3.9, 39.56], [3.76, 3.83, 39.56], [-1.96, 2.03, 39.56], [-1.89, 5.7, 39.56], [-0.0, 5.79, 37.61], [-1.92, 3.87, 37.44], [1.92, 3.87, 37.44], [-0.0, 1.95, 37.28], [-0.0, 5.79, 35.4], [-0.0, 1.95, 35.32], [0.01, 0.06, 35.33], [-0.02, 3.83, 35.33], [1.89, 1.96, 35.33], [-1.89, 1.93, 35.33], [-0.0, 1.95, 33.37], [1.92, 3.87, 33.17], [-1.92, 3.87, 33.17], [-0.0, 5.79, 33.1], [-0.0, 1.95, 31.06], [-0.0, 5.79, 31.25], [0.0, 3.93, 31.09], [-0.0, 7.64, 31.08], [1.85, 5.79, 31.09], [-1.86, 5.78, 31.09]], "largest_force_eV_per_A": 0.025}, "notes_on_the_results": {"warnings": ["In the slab of Ba₂MgWO₆, the elements' potentials have shifted from the bulk's by amounts that differ by 0.41 eV, and their mean places its edges."]}, "run_times": ["structure search with the learned potential PET-MAD and D3 (86 atoms): 235 s on 16 vCPUs (AMD EPYC).", "r²SCAN+rVV10 potentials and edges of a bulk crystal in our DFT code, 2 runs (6 to 10 atoms): 5 to 14 s each on 16 vCPUs (AMD EPYC).", "HSE06 band edges of a bulk crystal in our DFT code, 2 runs (6 to 10 atoms): 5 to 14 s each on 16 vCPUs (AMD EPYC).", "r²SCAN+rVV10 relaxation of a slab in our DFT code, 7 runs (36 to 86 atoms): 16 to 635 s each on 16 vCPUs (AMD EPYC, Intel Xeon).", "r²SCAN+rVV10 single point of a slab in our DFT code, 7 runs (36 to 86 atoms): 19 to 262 s each on 16 vCPUs (Intel Xeon)."]}